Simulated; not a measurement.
{"material": "amorphous Si₅₀La₄₁Ti₉ oxynitride with 33% N", "family": "silicate, aluminate and oxynitride glasses", "design": {"Al": 0, "Mg": 0, "Sr": 0, "La": 41, "Y": 0, "Sc": 0, "Ta": 0, "Ti": 9, "nitrogen": 33}, "nominal_atomic_percent": {"Si": 19.68, "La": 16.14, "Ti": 3.54, "O": 40.63, "N": 20.01}, "method": "One small cell of this glass, which a learned potential quenched from the melt. r²SCAN in the DFT code relaxed the atoms without spin, in a cell whose volume the potential had set, and HSE06 was run on the result. A gap lies between a cell's highest filled and lowest empty levels at Γ, so tail and defect states count. The formation energy is from the elements' crystals and O₂ and N₂ molecules, with no correction. The quench is many orders of magnitude faster than any real melt's, and the glass has no hydrogen or pores, so a deposited film may be denser or lighter. This composition may crystallise, unmix or lose nitrogen when it is really melted.", "check_against_measurements": "None of these values has been checked against measurements.", "atoms_in_the_cell": {"La": 14, "N": 16, "O": 33, "Si": 16, "Ti": 2}, "shows_crystalline_order": false, "formation_energy_ev_per_atom": -2.683, "r2scan_gap_ev": 2.927, "hse06_gap_ev": 3.961, "relaxation": {"converged": true, "steps": 6, "energy_change_ev": -0.147, "largest_force_left_ev_per_angstrom": 0.054}, "structure_from_the_learned_potential": {"cubic_cell_side_angstrom": 10.519, "positions_angstrom": {"La": [[9.65, 7.4, 3.959], [10.446, 9.039, 0.627], [2.915, 9.737, 3.776], [8.757, 10.261, 6.552], [10.141, 2.591, 8.139], [5.088, 5.452, 3.172], [4.756, 0.149, 7.004], [1.638, 3.129, 4.161], [8.356, 3.152, 1.834], [5.406, 3.858, 9.249], [1.064, 5.237, 10.406], [6.85, 9.888, 2.622], [3.717, 0.634, 0.403], [8.289, 6.609, 8.271]], "N": [[6.77, 1.9, 3.449], [4.615, 0.325, 2.623], [1.756, 8.811, 8.292], [4.594, 3.206, 2.305], [6.757, 4.947, 7.795], [5.972, 3.698, 5.324], [2.092, 2.174, 1.483], [3.415, 7.255, 2.593], [8.618, 2.606, 5.75], [3.072, 4.256, 5.804], [4.984, 8.808, 0.838], [6.905, 7.144, 10.099], [2.311, 4.745, 2.4], [4.031, 1.821, 4.821], [10.0, 1.003, 1.905], [0.855, 0.559, 10.033]], "O": [[0.342, 6.421, 8.022], [6.937, 2.273, 10.511], [7.067, 8.085, 4.167], [5.822, 0.282, 9.175], [10.312, 3.034, 0.143], [3.402, 4.128, 0.002], [4.532, 8.523, 8.56], [1.252, 6.491, 4.237], [4.771, 8.842, 5.318], [7.558, 10.071, 0.234], [8.54, 7.749, 1.76], [3.033, 0.613, 8.518], [2.434, 9.364, 1.218], [2.992, 6.409, 7.78], [9.108, 5.746, 0.021], [8.345, 1.067, 8.602], [7.102, 5.42, 1.799], [0.202, 4.215, 6.054], [8.257, 5.335, 5.528], [2.947, 7.243, 10.26], [0.816, 6.857, 1.658], [0.522, 0.617, 7.379], [6.696, 0.878, 5.974], [1.508, 3.997, 8.368], [5.811, 6.327, 5.546], [0.988, 0.85, 4.277], [7.014, 8.41, 6.829], [9.68, 4.105, 3.631], [8.96, 10.241, 4.154], [4.653, 2.641, 7.431], [9.652, 8.65, 8.693], [10.269, 8.282, 6.207], [0.438, 9.198, 3.029]], "Si": [[0.324, 8.043, 7.716], [6.679, 5.013, 6.149], [3.106, 7.756, 8.666], [9.306, 4.036, 5.218], [7.259, 0.845, 9.774], [7.068, 2.234, 5.114], [1.514, 0.047, 8.559], [3.121, 3.545, 1.513], [1.941, 6.351, 2.775], [0.603, 1.696, 0.773], [6.147, 7.973, 5.507], [10.324, 0.18, 3.362], [3.473, 8.091, 1.113], [4.983, 1.845, 3.312], [4.367, 3.136, 5.891], [7.891, 6.532, 0.842]], "Ti": [[1.864, 5.077, 6.976], [6.01, 8.766, 9.899]]}}, "structure_relaxed_by_dft": {"cubic_cell_side_angstrom": 10.519, "positions_angstrom": {"La": [[9.661, 7.393, 3.968], [10.409, 9.082, 0.608], [2.947, 9.8, 3.737], [8.772, 10.237, 6.563], [10.126, 2.577, 8.151], [5.056, 5.449, 3.181], [4.776, 0.122, 7.003], [1.614, 3.133, 4.141], [8.326, 3.181, 1.84], [5.391, 3.805, 9.222], [1.055, 5.242, 10.403], [6.888, 9.891, 2.619], [3.71, 0.672, 0.35], [8.261, 6.623, 8.263]], "N": [[6.793, 1.901, 3.456], [4.67, 0.342, 2.572], [1.746, 8.809, 8.322], [4.588, 3.215, 2.317], [6.72, 4.945, 7.809], [5.972, 3.682, 5.328], [2.07, 2.155, 1.575], [3.405, 7.279, 2.585], [8.64, 2.624, 5.751], [3.072, 4.24, 5.823], [5.009, 8.789, 0.827], [6.973, 7.21, 10.119], [2.326, 4.772, 2.359], [4.051, 1.796, 4.802], [9.971, 1.002, 1.911], [0.86, 0.608, 10.023]], "O": [[0.335, 6.419, 8.101], [6.987, 2.268, 0.001], [7.038, 8.071, 4.149], [5.831, 0.306, 9.178], [10.328, 3.053, 0.172], [3.38, 3.993, 10.492], [4.528, 8.517, 8.566], [1.257, 6.496, 4.208], [4.753, 8.841, 5.312], [7.582, 10.065, 0.219], [8.569, 7.727, 1.779], [3.029, 0.609, 8.488], [2.459, 9.377, 1.175], [2.979, 6.406, 7.781], [9.089, 5.686, 0.05], [8.367, 1.052, 8.609], [7.082, 5.434, 1.811], [0.188, 4.283, 6.07], [8.233, 5.352, 5.561], [2.971, 7.225, 10.266], [0.804, 6.866, 1.622], [0.521, 0.601, 7.363], [6.718, 0.876, 5.98], [1.529, 3.972, 8.339], [5.782, 6.318, 5.533], [0.992, 0.844, 4.262], [7.003, 8.411, 6.802], [9.664, 4.171, 3.65], [8.973, 10.229, 4.168], [4.653, 2.602, 7.414], [9.639, 8.68, 8.713], [10.246, 8.233, 6.255], [0.444, 9.204, 3.008]], "Si": [[0.305, 8.028, 7.77], [6.646, 5.016, 6.159], [3.105, 7.746, 8.671], [9.295, 4.074, 5.234], [7.274, 0.843, 9.772], [7.093, 2.229, 5.122], [1.52, 0.057, 8.55], [3.113, 3.521, 1.52], [1.931, 6.378, 2.741], [0.602, 1.707, 0.802], [6.122, 7.967, 5.485], [10.327, 0.171, 3.368], [3.486, 8.092, 1.104], [5.01, 1.85, 3.301], [4.362, 3.108, 5.879], [7.903, 6.527, 0.858]], "Ti": [[1.851, 5.068, 6.974], [6.008, 8.775, 9.896]]}}, "run_times": ["a learned potential's quench at 7 K/ps in LAMMPS, 4 melts to a run, 4 runs (399 to 401 atoms): 3,867 to 3,910 s each on 4 vCPUs (AMD EPYC).", "a learned potential's quench of 6 small cells in LAMMPS (79 atoms): 217 s on 4 vCPUs (AMD EPYC).", "r²SCAN relaxation, 6 runs (79 to 81 atoms): 48 to 224 s each on 16 vCPUs (AMD EPYC, Intel Xeon).", "r²SCAN single point, 6 runs (79 to 81 atoms): 7 to 12 s each on 16 vCPUs (AMD EPYC, Intel Xeon).", "HSE06 single point, 6 runs (79 to 81 atoms): 15 to 41 s each on 16 vCPUs (AMD EPYC, Intel Xeon)."]}